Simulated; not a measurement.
{"material": "F-43m NbFeSb(110) on P2₁/c La₂SiO₅(010)", "family": "junctions of semiconductors and insulators", "design": {"substrate": "La2SiO5", "film": "NbFeSb", "fit": 1}, "method": "One abrupt interface between two stoichiometric slabs in vacuum, at 0 K, with the film strained to the substrate. Indices are on the axes of each space group's standard setting. Each crystal was relaxed beforehand in r²SCAN+rVV10 in VASP. The learned potential PET-MAD ranked its faces and endings, and with D3 chose the arrangement, and but for magnetic metals and some other magnets set the film's thinning and inner displacements and each slab's far face, which DFT holds as they are. r²SCAN+rVV10 in our DFT code (PAW, 480 eV, dipole correction) relaxed up to 6 Å on each side of the interface, and the same atoms of each slab alone, for up to three pairs of endings. The values are those of the pair with the highest work of separation less the cost of its two cuts, which is the potential's less what the bare slabs gain in DFT. Band edges are those of the unstrained bulk crystals in HSE06, plus any spin–orbit shift from r²SCAN in VASP, lined up by the atoms' potentials in each slab's middle, and followed to the interface along any field there.", "check_against_measurements": {"summary": "The valence offsets were compared with published measurements on 103 pairs, whatever face was measured, and the conduction offsets on 40, many of them derived from measured gaps. They were 0.91 and 0.93 eV off (root mean square). Half of the valence offsets were within 0.38 eV, but 19 missed by over 1 eV, and the worst by 3.9 eV. Sorted afterwards, those with a face that is said to be made neutral by a partly filled plane, or with a warning of a field, did no better than predicting no change, and those with a gap of over 6 eV were about 1.2 eV off. The work and the dipole are unchecked. About a fifth of the library was added after this comparison: most of its magnets, ordered alloys and semimetals, every crystal of over 24 atoms, and those with Pr, Nd or a noble gas.", "properties": {"valence offset": {"bar": "missed, with a mean error in a change of 0.92 eV, against a bar of 0.35 and 1.76 for predicting no change", "least_change_taken_as_resolved": "0.95 eV"}, "conduction offset": {"bar": "missed, with a mean error in a change of 0.70 eV, against a bar of 0.35 and 1.42 for predicting no change", "least_change_taken_as_resolved": "0.95 eV"}}}, "known_limit": "Our DFT code often warns that a k-mesh, which is shifted off Γ, lacks the crystal's symmetry. For 107 bulk crystals with that warning, the HSE06 gaps were within 0.1 eV of VASP's. Its effect on the slabs is untested.", "warnings": ["Only those faces of La₂SiO₅ that have small cells were tried, so it may have one of lower energy.", "Nothing tests how far the two crystals would react in time, or whether this interface could be grown. Other faces, endings or oxygen contents can give very different values."], "caution": "Some of these results are doubtful; see the notes after them.", "substrate": {"formula": "La2SiO5", "space_group": "P2_1/c", "lattice_lengths_A": [9.279, 7.502, 7.012], "face": "(010)", "cells_in_the_ending": 1, "outer_planes_before_relaxing": "O, La₂O₂ at 0.8 Å, SiO at 1.3 Å, O at 1.6 Å", "on_the_relaxed_bare_face": "each element's outermost atom lies at a depth of 0.0 Å for O, 0.9 Å for La and 1.2 Å for Si", "hse06_gap_eV": 6.24, "r2scan_rvv10_gap_without_spin_orbit_coupling_eV": 5.07, "spin_orbit_coupling_included": true, "bare_ionisation_energy_eV": 6.88, "bare_electron_affinity_eV": 0.64}, "film": {"formula": "NbFeSb", "space_group": "F-43m", "lattice_lengths_A": [5.91, 5.91, 5.91], "face": "(110)", "cells_in_the_ending": 1, "outer_planes_before_relaxing": "NbFeSb, NbFeSb at 2.1 Å", "on_the_relaxed_bare_face": "each element's outermost atom lies at a depth of 0.0 Å for Sb, 0.4 Å for Fe and 0.4 Å for Nb", "note": "The lattice lengths are the unstrained crystal's, and the bare levels the strained film's.", "hse06_gap_eV": 1.26, "r2scan_rvv10_gap_without_spin_orbit_coupling_eV": 0.75, "spin_orbit_coupling_included": true, "bare_ionisation_energy_eV": 4.74, "bare_electron_affinity_eV": 3.49}, "fit": "5 cells of NbFeSb(110) on 2 of La₂SiO₅(010), with [1-12] along [001], in 123.3 Å² and 325 atoms; the film is strained by +4.9% and −4.8% in the plane and −0.5% along its normal", "values": {"valence_offset_eV": 3.41, "conduction_offset_eV": -1.58, "work_of_separation_J_per_m2": 1.19, "shortest_distance_across_A": 2.0, "interface_dipole_eV": 1.27, "alignment": "straddling (type I), with the lower conduction edge in NbFeSb and the higher valence edge in NbFeSb"}, "standard_errors": {}, "definitions": {"valence_offset_eV": "The film's valence edge less the substrate's.", "conduction_offset_eV": "The film's conduction edge less the substrate's.", "work_of_separation_J_per_m2": "The energy to part the interface into two relaxed slabs, with the film still strained.", "shortest_distance_across_A": "The shortest distance between an atom of the substrate and one of the film.", "interface_dipole_eV": "How far joining raises the film's levels against the substrate's, from where a common vacuum level puts them."}, "search": ["the learned potential PET-MAD, with D3's dispersion, relaxed 32 placings, and has a work of separation of 1.31 J/m² for this one", "La₂SiO₅ ends, before relaxing and in one cell of its face, in O, La₂O₂ at 0.8 Å, SiO at 1.3 Å, O at 1.6 Å", "NbFeSb ends, before relaxing and in one cell of its face, in NbFeSb, NbFeSb at 2.1 Å"], "other_endings": [], "bonding": "shortest distance across 2.00 Å (Fe–O, the film's atom first); contacts within 1.17 times their covalent radii and 0.7 Å of both atoms' shortest: Fe–O 1.6 per nm² at 2.00–2.24 Å, Nb–O 4.1 per nm² at 2.06–2.35 Å, Fe–La 1.6 per nm² at 2.45–2.59 Å, Sb–La 3.2 per nm² at 3.29–3.80 Å", "structure": {"cell_A": [[7.012, 0.0, 0.0], [1.088, 17.588, 0.0], [0.0, 0.0, 56.0]], "symbols": "O La O O La Si O O O O Si La O O La O O La O O La Si O O O O Si La O O La O O La O O La Si O O O O Si La O O La O O La O O La Si O O O O Si La O O La O O La O O La Si O O O O Si La O O La O O La O O La Si O O O O Si La O O La O O La O O La Si O O O O Si La O O La O O La O O La Si O O O O Si La O O La O O La O O La Si O O O O Si La O O La O O La O O La Si O O O O Si La O O La O Nb Fe Sb Nb Fe Sb Nb Fe Sb Nb Fe Sb Nb Fe Sb Nb Fe Sb Nb Fe Sb Nb Fe Sb Nb Fe Sb Nb Fe Sb Nb Fe Sb Nb Fe Sb Nb Fe Sb Nb Fe Sb Nb Fe Sb Nb Fe Sb Nb Fe Sb Nb Fe Sb Nb Fe Sb Nb Fe Sb Nb Fe Sb Nb Fe Sb Nb Fe Sb Nb Fe Sb Nb Fe Sb Nb Fe Sb Nb Fe Sb Nb Fe Sb Nb Fe Sb Nb Fe Sb Nb Fe Sb Nb Fe Sb Nb Fe Sb Nb Fe Sb Nb Fe Sb Nb Fe Sb Nb Fe Sb Nb Fe Sb Nb Fe Sb Nb Fe Sb Nb Fe Sb Nb Fe Sb Nb Fe Sb Nb Fe Sb Nb Fe Sb Nb Fe Sb Nb Fe Sb Nb Fe Sb Nb Fe Sb Nb Fe Sb Nb Fe Sb Nb Fe Sb Nb Fe Sb Nb Fe Sb Nb Fe Sb", "substrate_atoms": 160, "positions_from_the_learned_potential_A": [[6.73, 3.74, 7.44], [0.92, 5.48, 8.49], [6.83, 1.08, 8.23], [1.03, 7.81, 8.23], [5.91, 8.63, 8.28], [6.63, 2.65, 8.59], [5.76, 6.3, 8.67], [3.27, 5.42, 9.02], [0.81, 3.13, 9.65], [5.29, 2.62, 9.59], [4.55, 6.11, 9.74], [5.16, 0.14, 9.92], [2.8, 0.94, 10.04], [4.35, 7.7, 10.15], [3.1, 3.39, 10.43], [4.91, 5.21, 11.04], [1.33, 5.25, 11.08], [6.54, 3.4, 11.8], [0.95, 7.77, 11.93], [6.35, 1.0, 11.96], [1.57, 0.08, 11.98], [1.12, 6.2, 12.36], [1.72, 2.57, 12.41], [4.19, 3.19, 12.67], [6.88, 5.59, 13.21], [2.35, 6.22, 13.46], [2.91, 2.63, 13.52], [2.44, 8.69, 13.87], [4.71, 7.8, 13.88], [3.11, 1.05, 13.93], [4.55, 5.37, 14.09], [2.68, 3.58, 14.79], [6.18, 3.58, 14.83], [1.04, 5.37, 15.53], [6.62, 1.05, 15.69], [1.2, 7.8, 15.74], [5.95, 8.69, 15.75], [6.42, 2.63, 16.1], [5.85, 6.22, 16.15], [3.38, 5.59, 16.4], [0.67, 3.2, 16.97], [5.21, 2.58, 17.22], [4.64, 6.17, 17.27], [5.11, 0.1, 17.62], [2.85, 0.99, 17.63], [4.44, 7.74, 17.68], [3.01, 3.42, 17.84], [4.88, 5.21, 18.54], [1.37, 5.21, 18.58], [6.52, 3.42, 19.28], [0.94, 7.74, 19.44], [6.35, 0.99, 19.49], [1.61, 0.1, 19.5], [1.13, 6.17, 19.85], [1.7, 2.58, 19.9], [4.18, 3.2, 20.15], [6.89, 5.53, 20.73], [2.33, 6.23, 20.97], [2.92, 2.59, 21.0], [2.47, 8.71, 21.4], [4.75, 7.76, 21.44], [3.1, 1.01, 21.38], [4.49, 5.33, 21.56], [2.63, 3.54, 22.25], [5.77, 3.53, 22.76], [0.93, 5.35, 22.98], [6.56, 1.08, 23.49], [1.18, 7.81, 23.28], [5.94, 8.64, 23.34], [6.39, 2.66, 23.97], [5.78, 6.12, 23.8], [3.24, 5.53, 23.72], [0.82, 3.29, 24.31], [5.46, 2.58, 25.35], [4.39, 6.2, 24.65], [6.27, 17.5, 25.21], [3.39, 1.15, 24.38], [4.22, 7.79, 24.77], [3.03, 3.26, 25.02], [4.11, 5.35, 26.01], [3.77, 12.53, 7.44], [4.97, 14.27, 8.49], [3.87, 9.87, 8.23], [5.08, 16.6, 8.23], [2.95, 17.43, 8.28], [3.67, 11.44, 8.59], [2.8, 15.09, 8.67], [7.32, 14.22, 9.02], [4.86, 11.93, 9.65], [2.33, 11.42, 9.59], [1.59, 14.9, 9.74], [2.2, 8.94, 9.92], [6.85, 9.73, 10.04], [1.39, 16.5, 10.15], [7.15, 12.19, 10.43], [1.95, 14.01, 11.04], [5.38, 14.05, 11.08], [3.57, 12.19, 11.8], [5.0, 16.56, 11.93], [3.38, 9.79, 11.96], [5.62, 8.87, 11.98], [5.17, 15.0, 12.36], [5.77, 11.36, 12.41], [1.23, 11.99, 12.67], [3.92, 14.38, 13.21], [6.4, 15.01, 13.46], [6.96, 11.42, 13.52], [6.49, 17.49, 13.87], [1.75, 16.59, 13.88], [7.16, 9.84, 13.93], [1.58, 14.17, 14.09], [6.73, 12.38, 14.79], [3.22, 12.38, 14.83], [5.09, 14.17, 15.53], [3.66, 9.84, 15.69], [5.25, 16.59, 15.74], [2.99, 17.49, 15.75], [3.46, 11.42, 16.1], [2.89, 15.01, 16.15], [7.42, 14.38, 16.4], [4.72, 12.0, 16.97], [2.25, 11.37, 17.22], [1.68, 14.96, 17.27], [2.15, 8.9, 17.62], [6.9, 9.79, 17.63], [1.48, 16.54, 17.68], [7.06, 12.22, 17.84], [1.92, 14.01, 18.54], [5.42, 14.01, 18.58], [3.55, 12.22, 19.28], [4.99, 16.54, 19.44], [3.39, 9.79, 19.49], [5.66, 8.9, 19.5], [5.18, 14.96, 19.85], [5.75, 11.37, 19.9], [1.22, 12.0, 20.15], [3.89, 14.47, 20.71], [6.41, 14.99, 20.94], [6.97, 11.43, 21.02], [6.49, 17.56, 21.43], [1.7, 16.65, 21.44], [7.16, 9.87, 21.48], [1.62, 14.23, 21.61], [6.77, 12.42, 22.29], [3.27, 12.46, 22.19], [5.08, 14.18, 22.89], [3.86, 9.97, 23.06], [5.57, 16.42, 23.32], [2.93, 17.59, 23.31], [3.47, 11.51, 23.48], [3.02, 15.17, 23.57], [0.93, 14.15, 24.46], [4.67, 12.2, 24.36], [2.09, 11.28, 24.31], [2.21, 14.98, 25.0], [2.26, 8.98, 25.05], [6.97, 9.68, 25.53], [1.75, 16.54, 25.39], [6.98, 12.06, 25.01], [3.29, 14.56, 26.17], [1.93, 16.74, 48.22], [0.63, 1.8, 48.22], [3.09, 0.91, 48.56], [1.72, 2.65, 46.37], [4.18, 1.83, 46.28], [6.52, 0.86, 46.22], [1.92, 16.73, 44.18], [0.65, 1.8, 44.18], [3.04, 0.88, 44.23], [1.74, 2.65, 42.13], [4.15, 1.79, 42.13], [3.95, 4.39, 42.13], [1.91, 16.72, 40.05], [0.64, 1.79, 40.05], [3.03, 0.87, 40.05], [1.74, 2.65, 37.97], [4.15, 1.79, 37.97], [6.54, 0.87, 37.97], [1.91, 16.72, 35.89], [0.64, 1.79, 35.89], [3.03, 0.87, 35.89], [1.74, 2.65, 33.81], [4.15, 1.79, 33.81], [6.54, 0.87, 33.81], [1.91, 16.74, 31.74], [0.65, 1.79, 31.75], [3.04, 0.88, 31.71], [1.75, 2.67, 29.63], [4.2, 1.79, 29.67], [6.55, 0.85, 29.66], [1.98, 16.82, 27.5], [0.68, 1.81, 27.66], [3.13, 0.97, 27.54], [5.27, 2.67, 48.22], [5.06, 5.31, 48.22], [0.5, 4.43, 48.56], [6.14, 6.17, 46.37], [1.6, 5.34, 46.28], [3.94, 4.38, 46.22], [5.25, 2.66, 44.18], [5.07, 5.32, 44.18], [0.45, 4.4, 44.23], [6.16, 6.17, 42.13], [1.56, 5.31, 42.13], [1.36, 7.91, 42.13], [5.25, 2.65, 40.05], [5.07, 5.31, 40.05], [0.45, 4.39, 40.05], [6.16, 6.17, 37.97], [1.56, 5.31, 37.97], [3.95, 4.39, 37.97], [5.25, 2.65, 35.89], [5.07, 5.31, 35.89], [0.45, 4.39, 35.89], [6.16, 6.17, 33.81], [1.56, 5.31, 33.81], [3.95, 4.39, 33.81], [5.27, 2.65, 31.74], [5.09, 5.3, 31.76], [0.47, 4.39, 31.72], [6.2, 6.13, 29.65], [1.65, 5.33, 29.67], [4.02, 4.33, 29.66], [5.52, 2.71, 27.5], [5.17, 5.26, 27.67], [0.64, 4.52, 27.38], [2.68, 6.19, 48.22], [2.47, 8.83, 48.22], [4.92, 7.95, 48.56], [3.56, 9.68, 46.37], [6.02, 8.86, 46.28], [1.35, 7.9, 46.22], [2.67, 6.18, 44.18], [2.48, 8.84, 44.18], [4.87, 7.91, 44.23], [3.58, 9.69, 42.13], [5.99, 8.83, 42.13], [5.79, 11.43, 42.13], [2.66, 6.17, 40.05], [2.48, 8.83, 40.05], [4.87, 7.91, 40.05], [3.58, 9.69, 37.97], [5.99, 8.83, 37.97], [1.36, 7.91, 37.97], [2.66, 6.17, 35.89], [2.48, 8.83, 35.89], [4.87, 7.91, 35.89], [3.58, 9.69, 33.81], [5.99, 8.83, 33.81], [1.36, 7.91, 33.81], [2.68, 6.17, 31.74], [2.48, 8.84, 31.76], [4.88, 7.9, 31.74], [3.56, 9.69, 29.68], [5.99, 8.86, 29.74], [1.32, 7.92, 29.7], [2.8, 6.22, 27.73], [2.46, 8.83, 27.73], [4.94, 8.0, 27.64], [7.11, 9.71, 48.22], [6.89, 12.35, 48.22], [2.34, 11.46, 48.56], [0.97, 13.2, 46.37], [3.43, 12.38, 46.28], [5.78, 11.42, 46.22], [7.09, 9.69, 44.18], [6.91, 12.35, 44.18], [2.29, 11.43, 44.23], [0.99, 13.21, 42.13], [3.4, 12.35, 42.13], [3.2, 14.94, 42.13], [7.08, 9.69, 40.05], [6.9, 12.35, 40.05], [2.28, 11.43, 40.05], [0.99, 13.21, 37.97], [3.4, 12.35, 37.97], [5.79, 11.43, 37.97], [7.08, 9.69, 35.89], [6.9, 12.35, 35.89], [2.28, 11.43, 35.89], [0.99, 13.21, 33.81], [3.4, 12.35, 33.81], [5.79, 11.43, 33.81], [7.08, 9.7, 31.75], [6.89, 12.37, 31.74], [2.27, 11.45, 31.72], [0.95, 13.22, 29.62], [3.41, 12.42, 29.66], [5.75, 11.42, 29.67], [7.11, 9.75, 27.54], [6.86, 12.35, 27.68], [2.35, 11.46, 27.54], [4.52, 13.22, 48.22], [4.31, 15.87, 48.22], [6.76, 14.98, 48.56], [5.4, 16.72, 46.37], [7.86, 15.9, 46.28], [3.19, 14.93, 46.22], [4.5, 13.21, 44.18], [4.32, 15.87, 44.18], [6.71, 14.95, 44.23], [5.41, 16.72, 42.13], [7.82, 15.86, 42.13], [6.54, 0.87, 42.13], [4.5, 13.21, 40.05], [4.32, 15.86, 40.05], [6.71, 14.94, 40.05], [5.41, 16.72, 37.97], [7.82, 15.86, 37.97], [3.2, 14.94, 37.97], [4.5, 13.21, 35.89], [4.32, 15.86, 35.89], [6.71, 14.94, 35.89], [5.41, 16.72, 33.81], [7.82, 15.86, 33.81], [3.2, 14.94, 33.81], [4.5, 13.22, 31.74], [4.31, 15.88, 31.74], [6.7, 14.97, 31.71], [5.39, 16.73, 29.6], [7.8, 15.88, 29.64], [3.15, 14.99, 29.68], [4.42, 13.29, 27.62], [4.19, 15.89, 27.58], [6.7, 14.96, 27.5]], "relaxed_positions_A": [[6.73, 3.74, 7.44], [0.92, 5.48, 8.49], [6.83, 1.08, 8.23], [1.03, 7.81, 8.23], [5.91, 8.63, 8.28], [6.63, 2.65, 8.59], [5.76, 6.3, 8.67], [3.27, 5.42, 9.02], [0.81, 3.13, 9.65], [5.29, 2.62, 9.59], [4.55, 6.11, 9.74], [5.16, 0.14, 9.92], [2.8, 0.94, 10.04], [4.35, 7.7, 10.15], [3.1, 3.39, 10.43], [4.91, 5.21, 11.04], [1.33, 5.25, 11.08], [6.54, 3.4, 11.8], [0.95, 7.77, 11.93], [6.35, 1.0, 11.96], [1.57, 0.08, 11.98], [1.12, 6.2, 12.36], [1.72, 2.57, 12.41], [4.19, 3.19, 12.67], [6.88, 5.59, 13.21], [2.35, 6.22, 13.46], [2.91, 2.63, 13.52], [2.44, 8.69, 13.87], [4.71, 7.8, 13.88], [3.11, 1.05, 13.93], [4.55, 5.37, 14.09], [2.68, 3.58, 14.79], [6.18, 3.58, 14.83], [1.04, 5.37, 15.53], [6.62, 1.05, 15.69], [1.2, 7.8, 15.74], [5.95, 8.69, 15.75], [6.42, 2.63, 16.1], [5.85, 6.22, 16.15], [3.38, 5.59, 16.4], [0.67, 3.2, 16.97], [5.21, 2.58, 17.22], [4.64, 6.17, 17.27], [5.11, 0.1, 17.62], [2.85, 0.99, 17.63], [4.44, 7.74, 17.68], [3.01, 3.42, 17.84], [4.88, 5.21, 18.54], [1.37, 5.21, 18.58], [6.52, 3.42, 19.28], [0.94, 7.74, 19.44], [6.35, 0.99, 19.49], [1.61, 0.1, 19.5], [1.13, 6.17, 19.85], [1.7, 2.58, 19.9], [4.18, 3.2, 20.15], [6.9, 5.5, 20.73], [2.33, 6.24, 20.97], [2.92, 2.59, 21.0], [2.48, 8.72, 21.43], [4.74, 7.78, 21.42], [3.11, 1.01, 21.37], [4.49, 5.36, 21.55], [2.64, 3.56, 22.25], [5.72, 3.55, 22.84], [0.94, 5.38, 22.99], [6.6, 1.08, 23.41], [1.19, 7.82, 23.29], [5.94, 8.68, 23.38], [6.45, 2.63, 23.96], [5.8, 6.16, 23.79], [3.26, 5.59, 23.66], [0.87, 3.28, 24.31], [5.57, 2.48, 25.37], [4.41, 6.23, 24.63], [6.29, 17.5, 25.19], [3.42, 1.15, 24.33], [4.2, 7.81, 24.78], [3.17, 3.27, 24.86], [4.14, 5.34, 25.97], [3.77, 12.53, 7.44], [4.97, 14.27, 8.49], [3.87, 9.87, 8.23], [5.08, 16.6, 8.23], [2.95, 17.43, 8.28], [3.67, 11.44, 8.59], [2.8, 15.09, 8.67], [7.32, 14.22, 9.02], [4.86, 11.93, 9.65], [2.33, 11.42, 9.59], [1.59, 14.9, 9.74], [2.2, 8.94, 9.92], [6.85, 9.73, 10.04], [1.39, 16.5, 10.15], [7.15, 12.19, 10.43], [1.95, 14.01, 11.04], [5.38, 14.05, 11.08], [3.57, 12.19, 11.8], [5.0, 16.56, 11.93], [3.38, 9.79, 11.96], [5.62, 8.87, 11.98], [5.17, 15.0, 12.36], [5.77, 11.36, 12.41], [1.23, 11.99, 12.67], [3.92, 14.38, 13.21], [6.4, 15.01, 13.46], [6.96, 11.42, 13.52], [6.49, 17.49, 13.87], [1.75, 16.59, 13.88], [7.16, 9.84, 13.93], [1.58, 14.17, 14.09], [6.73, 12.38, 14.79], [3.22, 12.38, 14.83], [5.09, 14.17, 15.53], [3.66, 9.84, 15.69], [5.25, 16.59, 15.74], [2.99, 17.49, 15.75], [3.46, 11.42, 16.1], [2.89, 15.01, 16.15], [7.42, 14.38, 16.4], [4.72, 12.0, 16.97], [2.25, 11.37, 17.22], [1.68, 14.96, 17.27], [2.15, 8.9, 17.62], [6.9, 9.79, 17.63], [1.48, 16.54, 17.68], [7.06, 12.22, 17.84], [1.92, 14.01, 18.54], [5.42, 14.01, 18.58], [3.55, 12.22, 19.28], [4.99, 16.54, 19.44], [3.39, 9.79, 19.49], [5.66, 8.9, 19.5], [5.18, 14.96, 19.85], [5.75, 11.37, 19.9], [1.22, 12.0, 20.15], [3.9, 14.43, 20.7], [6.41, 15.0, 20.94], [6.97, 11.42, 21.03], [6.49, 17.53, 21.44], [1.72, 16.64, 21.42], [7.16, 9.86, 21.47], [1.61, 14.2, 21.64], [6.76, 12.4, 22.3], [3.26, 12.46, 22.22], [5.08, 14.15, 22.91], [3.84, 9.99, 23.1], [5.52, 16.41, 23.31], [2.96, 17.54, 23.3], [3.43, 11.52, 23.54], [2.99, 15.12, 23.59], [0.79, 14.2, 24.39], [4.61, 12.24, 24.43], [2.04, 11.28, 24.34], [2.1, 15.0, 24.96], [2.23, 8.98, 25.11], [6.9, 9.66, 25.5], [1.7, 16.58, 25.32], [6.94, 12.07, 25.15], [3.05, 14.56, 26.22], [1.92, 16.75, 48.21], [0.62, 1.8, 48.21], [3.08, 0.92, 48.56], [1.71, 2.66, 46.36], [4.17, 1.83, 46.28], [6.51, 0.87, 46.22], [1.91, 16.74, 44.18], [0.64, 1.81, 44.18], [3.03, 0.89, 44.23], [1.73, 2.66, 42.13], [4.14, 1.8, 42.13], [3.94, 4.4, 42.13], [1.9, 16.73, 40.05], [0.63, 1.8, 40.05], [3.02, 0.88, 40.05], [1.73, 2.66, 37.97], [4.14, 1.8, 37.97], [6.53, 0.88, 37.97], [1.9, 16.73, 35.89], [0.63, 1.8, 35.89], [3.02, 0.88, 35.89], [1.73, 2.66, 33.81], [4.14, 1.8, 33.81], [6.53, 0.88, 33.81], [1.89, 16.74, 31.73], [0.63, 1.79, 31.72], [3.02, 0.88, 31.72], [1.7, 2.64, 29.6], [4.16, 1.78, 29.66], [6.52, 0.84, 29.63], [1.97, 16.73, 27.5], [0.67, 1.82, 27.65], [3.11, 0.96, 27.5], [5.26, 2.68, 48.21], [5.05, 5.32, 48.21], [0.49, 4.44, 48.56], [6.13, 6.17, 46.36], [1.59, 5.35, 46.28], [3.93, 4.39, 46.22], [5.24, 2.67, 44.18], [5.06, 5.33, 44.18], [0.44, 4.4, 44.23], [6.15, 6.18, 42.13], [1.55, 5.32, 42.13], [1.35, 7.92, 42.13], [5.24, 2.66, 40.05], [5.06, 5.32, 40.05], [0.44, 4.4, 40.05], [6.15, 6.18, 37.97], [1.55, 5.32, 37.97], [3.94, 4.4, 37.97], [5.24, 2.66, 35.89], [5.06, 5.32, 35.89], [0.44, 4.4, 35.89], [6.15, 6.18, 33.81], [1.55, 5.32, 33.81], [3.94, 4.4, 33.81], [5.25, 2.63, 31.72], [5.07, 5.31, 31.74], [0.45, 4.39, 31.73], [6.17, 6.1, 29.65], [1.61, 5.32, 29.63], [3.97, 4.32, 29.68], [5.45, 2.72, 27.53], [5.14, 5.21, 27.7], [0.6, 4.51, 27.37], [2.67, 6.2, 48.21], [2.46, 8.84, 48.21], [4.91, 7.95, 48.56], [3.55, 9.69, 46.36], [6.01, 8.87, 46.28], [1.34, 7.91, 46.22], [2.66, 6.18, 44.18], [2.47, 8.85, 44.18], [4.86, 7.92, 44.23], [3.57, 9.7, 42.13], [5.98, 8.84, 42.13], [5.78, 11.43, 42.13], [2.65, 6.18, 40.05], [2.47, 8.84, 40.05], [4.86, 7.92, 40.05], [3.57, 9.7, 37.97], [5.98, 8.84, 37.97], [1.35, 7.92, 37.97], [2.65, 6.18, 35.89], [2.47, 8.84, 35.89], [4.86, 7.92, 35.89], [3.57, 9.7, 33.81], [5.98, 8.84, 33.81], [1.35, 7.92, 33.81], [2.66, 6.16, 31.73], [2.47, 8.85, 31.73], [4.87, 7.9, 31.74], [3.54, 9.69, 29.68], [5.97, 8.89, 29.7], [1.3, 7.9, 29.68], [2.77, 6.15, 27.69], [2.44, 8.81, 27.68], [4.88, 7.95, 27.66], [7.1, 9.71, 48.21], [6.88, 12.36, 48.21], [2.33, 11.47, 48.56], [0.96, 13.21, 46.36], [3.42, 12.39, 46.28], [5.76, 11.42, 46.22], [7.08, 9.7, 44.18], [6.9, 12.36, 44.18], [2.28, 11.44, 44.23], [0.98, 13.21, 42.13], [3.39, 12.36, 42.13], [3.19, 14.95, 42.13], [7.07, 9.7, 40.05], [6.89, 12.36, 40.05], [2.27, 11.43, 40.05], [0.98, 13.21, 37.97], [3.39, 12.36, 37.97], [5.78, 11.43, 37.97], [7.07, 9.7, 35.89], [6.89, 12.36, 35.89], [2.27, 11.43, 35.89], [0.98, 13.21, 33.81], [3.39, 12.36, 33.81], [5.78, 11.43, 33.81], [7.07, 9.71, 31.73], [6.87, 12.38, 31.71], [2.26, 11.46, 31.72], [0.93, 13.22, 29.58], [3.38, 12.42, 29.62], [5.73, 11.44, 29.63], [7.06, 9.68, 27.55], [6.84, 12.34, 27.58], [2.3, 11.42, 27.58], [4.51, 13.23, 48.21], [4.3, 15.88, 48.21], [6.75, 14.99, 48.56], [5.38, 16.73, 46.36], [7.85, 15.9, 46.28], [3.18, 14.94, 46.22], [4.49, 13.22, 44.18], [4.31, 15.88, 44.18], [6.7, 14.96, 44.23], [5.4, 16.73, 42.13], [7.81, 15.87, 42.13], [6.53, 0.88, 42.13], [4.49, 13.21, 40.05], [4.31, 15.87, 40.05], [6.7, 14.95, 40.05], [5.4, 16.73, 37.97], [7.81, 15.87, 37.97], [3.19, 14.95, 37.97], [4.49, 13.21, 35.89], [4.31, 15.87, 35.89], [6.7, 14.95, 35.89], [5.4, 16.73, 33.81], [7.81, 15.87, 33.81], [3.19, 14.95, 33.81], [4.49, 13.22, 31.74], [4.29, 15.88, 31.74], [6.69, 14.97, 31.71], [5.35, 16.74, 29.6], [7.79, 15.87, 29.61], [3.14, 14.97, 29.72], [4.3, 13.31, 27.57], [4.17, 15.87, 27.65], [6.65, 14.96, 27.5]], "largest_force_eV_per_A": 0.036}, "notes_on_the_results": {"warnings": ["Alone, the slab of NbFeSb has states deep in its gap, as a face that isn't fully reconstructed does. Its bare levels, the dipole and the work may therefore be far from a real surface's, and so may the line-up where the crystals hardly bond.", "The joined cell has next to no gap in r²SCAN, so the offsets depend on how the states there are filled.", "The joined cell has rearranged, moving an atom of O in La₂SiO₅ by 1.3 Å, and another search could end elsewhere."]}, "run_times": ["structure search with the learned potential PET-MAD and D3 (325 atoms): 1,001 s on 16 vCPUs (AMD EPYC).", "r²SCAN+rVV10 potentials and edges of a bulk crystal in our DFT code, 2 runs (3 to 32 atoms): 3 to 19 s each on 16 vCPUs (AMD EPYC, Intel Xeon).", "HSE06 band edges of a bulk crystal in our DFT code (32 atoms): 12 s on 60 vCPUs (AMD EPYC).", "HSE06 band edges of a bulk crystal in our DFT code (3 atoms): 11 s on 16 vCPUs (AMD EPYC).", "r²SCAN+rVV10 relaxation of a slab in our DFT code (325 atoms): 1,596 s on 60 vCPUs (Intel Xeon).", "r²SCAN+rVV10 single point of a slab in our DFT code (325 atoms): 495 s on 60 vCPUs (Intel Xeon).", "r²SCAN+rVV10 relaxation of a slab in our DFT code, 2 runs (160 to 165 atoms): 144 to 423 s each on 16 vCPUs (AMD EPYC).", "r²SCAN+rVV10 single point of a slab in our DFT code, 2 runs (160 to 165 atoms): 178 to 329 s each on 16 vCPUs (AMD EPYC).", "r²SCAN+rVV10 relaxation of a slab in our DFT code, with no result as it stopped with an error, 2 runs: 1,114 to 1,219 s each on 16 vCPUs (AMD EPYC)."]}